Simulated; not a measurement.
{"title": "Ordered monolayers of R–NH₂ (R = 1H,1H,2H,2H-perfluorodecyl) on bare monoclinic HfO₂(-111)", "method": "Plane-wave PAW DFT in VASP 6.6.1, at 0 K with no vibrations. rev-vdW-DF2 relaxed the structures, and r²SCAN+rVV10, optB88-vdW and BEEF-vdW are single points on those. The three vdW-DFs use VASP's recommended PAW datasets at 500 eV, and r²SCAN+rVV10 harder ones at 600 eV. The single points have real-space projectors, a dipole correction and on a metal a finer mesh of k-points than the relaxations. Smearing is Gaussian, of 0.15 eV on a metal and otherwise 0.03, and energies are extrapolated to none. At each density, rigid molecules with extended chains were packed from random starts, the learned potential PET-MAD-S with D3 relaxed and varied the best of those, and DFT relaxed the lowest few. The free molecule is the lowest of up to four conformers, with its chain extended. A second search on the potential began from the lowest arrangements of the heads and their protons that it had found with ethyl tails.", "known_errors": "This kind of calculation missed our marks against measured monolayers, each of which was compared at its measured density, or else at the one with the lowest energy per molecule. For 33 layers the change of work function was off by 0.5 to 0.6 eV (69 to 87%, by the functional), mostly too negative, which is about as poor as guessing one value. Only 8 of those were measured from a clean face, and there rev-vdW-DF2 was off by 0.4 eV (56%). The tilts of 22 were off by 23° (109%), mostly too large. The thicknesses of 13 were off by 18%, and the densities of 18 by 19%, both mostly too small. The energies are unchecked. A second, harder search of 55 random layers found a packing over 0.1 eV lower for 3 of them, by up to 0.3 eV (16%). It moved their changes of work function, which depend strongly on the packing, by about 0.14 eV (12%) on average, and by up to 1.6 eV. Finer k-points moved 16 layers' energies by at most 0.02 eV (0.3% on average). The layer is a perfect crystal with at most three molecules in its cell, on a flat face. So small a cell can space the heads unevenly, which overstates a layer's crowding. A real layer has disordered chains, domains and pinholes, and may rebuild the face, as thiolates do on Cu, Ag and Au by binding adatoms. The search started from the stated form of the head, with acidic protons free to move, so another form may be lower. No barrier to forming the layer, or to its falling apart, was calculated. The energies leave out the entropy that a gas loses on binding, and any solvent, so they don't by themselves say which density forms. ", "face": {"name": "bare monoclinic HfO₂(-111)", "made": "The slab was cut from the bulk crystal, with 3 trilayers, of which the lowest is held. Its back is bare and relaxed. It keeps the lattice constants of r²SCAN+rVV10, and was relaxed again in each layer's own cell."}, "molecule": {"formula": "C₁₀H₆F₁₇N", "smiles": "NCCC(F)(F)C(F)(F)C(F)(F)C(F)(F)C(F)(F)C(F)(F)C(F)(F)C(F)(F)F", "R": "1H,1H,2H,2H-perfluorodecyl"}, "equation": "R–NH₂ → RNH₂*", "notation": "* marks what is on the face, and a negative energy is downhill from the clean face and the gas. A tilt is from the face's normal, and the thickness runs from the clean face's highest atom to each molecule's highest, both other than H, and is averaged over the cell's molecules. The change of work function is that of the vacuum level over the face, against that under the slab. It leaves out band bending.", "layers": [{"molecules_per_nm²": 3.44, "area_per_molecule_Å²": 29.1, "molecules_in_the_cell": 3, "k_points": "2×3", "energy_of_the_equation_per_molecule_eV": {"rev-vdW-DF2": -1.83, "r²SCAN+rVV10": -2.12, "optB88-vdW": -2.37, "BEEF-vdW": -1.64}, "energy_per_area_in_rev-vdW-DF2_eV_per_nm²": -6.3, "change_of_work_function_eV": {"rev-vdW-DF2": -1.28, "r²SCAN+rVV10": -1.27, "optB88-vdW": -1.28, "BEEF-vdW": -1.24}, "tilt_of_each_tail_degrees": [23, 26, 26], "thickness_Å": 12.9, "gauche_bonds_within_the_cell's_tails": 3, "each_molecule's_bonds_to_the_face_Å": ["N–Hf 2.36", "N–Hf 2.40", "N–Hf 2.41"], "packings_relaxed_with_the_potential": 238, "DFT's_other_packings_above_it_eV_per_molecule": [0.01, 0.14]}, {"molecules_per_nm²": 2.29, "area_per_molecule_Å²": 43.7, "molecules_in_the_cell": 1, "k_points": "3×3", "energy_of_the_equation_per_molecule_eV": {"rev-vdW-DF2": -2.11, "r²SCAN+rVV10": -2.4, "optB88-vdW": -2.63, "BEEF-vdW": -1.87}, "energy_per_area_in_rev-vdW-DF2_eV_per_nm²": -4.8, "change_of_work_function_eV": {"rev-vdW-DF2": -0.65, "r²SCAN+rVV10": -0.65, "optB88-vdW": -0.66, "BEEF-vdW": -0.63}, "tilt_of_each_tail_degrees": [56], "thickness_Å": 9.1, "gauche_bonds_within_the_cell's_tails": 0, "each_molecule's_bonds_to_the_face_Å": ["N–Hf 2.37"], "packings_relaxed_with_the_potential": 236, "DFT's_other_packings_above_it_eV_per_molecule": [0.03, 0.24]}], "between_the_densities": {"molecules_per_nm²_with_the_lowest_energy_per_molecule": {"rev-vdW-DF2": 2.29, "r²SCAN+rVV10": 2.29, "optB88-vdW": 2.29, "BEEF-vdW": 2.29}, "one_density_is_within_0.05_eV_of_the_lowest_in_every_method": true, "energy_of_each_added_molecule_eV": {"from 2.29 to 3.44 per nm²": {"rev-vdW-DF2": -1.3, "r²SCAN+rVV10": -1.6, "optB88-vdW": -1.8, "BEEF-vdW": -1.2}}, "note": "An added molecule's energy is a small difference between two layers, which magnifies their errors several times."}, "structure_of_one_layer": {"molecules_per_nm²": 3.44, "cell_Å": [[-4.945, 11.033, 0.0], [-6.265, -3.678, 0.0], [0.0, 0.0, 42.0]], "atoms_Å": ["O -9.55 6.85 1.00 held", "O -1.28 0.42 1.45 held", "O -6.83 7.85 1.55 held", "Hf -8.03 5.98 1.90 held", "O -3.71 0.63 1.95 held", "Hf -2.47 -1.12 2.16 held", "Hf -5.62 0.09 2.45 held", "O -4.49 -1.69 2.14 held", "Hf -10.63 7.67 2.42 held", "O -5.38 9.45 2.94 held", "O -6.18 5.89 3.15 held", "O -8.96 6.74 3.49 held", "O -2.53 -0.77 4.13", "O -5.23 0.19 4.50", "O -6.04 -3.41 4.74", "Hf -5.73 9.38 5.04", "O -7.00 7.78 5.17", "Hf -5.89 5.93 5.27", "Hf -8.94 7.22 5.49", "O -7.82 5.35 5.59", "Hf -3.48 0.07 5.76", "O -4.51 -1.83 6.03", "O -4.65 1.92 6.28", "O -1.77 -0.83 6.66", "O -5.84 6.46 7.27", "O -8.66 7.27 7.60", "O -3.84 -0.00 7.86", "Hf -4.88 -1.90 8.30", "O -11.03 7.47 8.54", "Hf -4.29 2.01 8.31", "Hf -1.85 -0.45 8.70", "O -5.51 8.82 8.91", "Hf -6.81 7.17 8.85", "O -8.00 5.34 9.18", "O -7.98 8.99 9.34", "O -5.92 -1.16 9.82", "O -3.95 3.17 1.00 held", "O -6.89 4.09 1.45 held", "O -7.49 0.50 1.55 held", "Hf -2.43 2.31 1.90 held", "O -9.31 4.31 1.95 held", "Hf -8.08 2.56 2.16 held", "Hf -4.96 7.45 2.45 held", "O -3.83 5.67 2.14 held", "Hf -5.03 3.99 2.42 held", "O -6.04 2.10 2.94 held", "O -6.84 -1.47 3.15 held", "O -3.36 3.06 3.49 held", "O -8.13 2.90 4.14", "O -4.56 7.53 4.50", "O -5.37 3.94 4.74", "Hf -6.39 2.03 5.04", "O -7.66 0.43 5.18", "Hf -6.55 -1.42 5.30", "Hf -3.33 3.53 5.50", "O -2.23 1.68 5.60", "Hf -9.08 3.75 5.76", "O -3.84 5.52 6.06", "O -10.25 5.59 6.28", "O -7.36 2.86 6.67", "O -6.53 -0.93 7.31", "O -3.02 3.60 7.64", "O -9.45 3.70 7.87", "Hf -4.19 5.47 8.30", "O -5.39 3.81 8.53", "Hf -9.90 5.71 8.31", "Hf -7.42 3.27 8.71", "O -6.16 1.48 8.98", "Hf -7.49 -0.18 8.97", "O -2.46 1.64 9.25", "O -8.65 1.73 9.35", "O -5.32 6.22 9.81", "N -1.34 -0.22 11.00", "C -2.32 0.19 12.03", "C -3.43 -0.85 12.18", "C -4.53 -0.43 13.12", "F -5.63 -1.26 12.97", "F -4.98 0.86 12.81", "C -4.18 -0.45 14.65", "F -3.51 -1.61 14.91", "F -3.33 0.60 14.91", "C -5.41 -0.37 15.63", "F -6.18 0.69 15.24", "F -6.14 -1.51 15.49", "C -5.05 -0.20 17.15", "F -4.23 -1.23 17.52", "F -4.39 0.97 17.32", "C -6.31 -0.22 18.10", "F -6.93 -1.42 17.96", "F -7.17 0.77 17.71", "C -6.00 -0.01 19.62", "F -5.27 1.14 19.78", "F -5.25 -1.06 20.06", "C -7.28 0.11 20.52", "F -7.86 1.32 20.30", "F -8.18 -0.87 20.19", "C -7.01 -0.02 22.05", "F -6.02 0.82 22.43", "F -8.14 0.30 22.72", "F -6.66 -1.28 22.38", "H -0.89 -1.10 11.27", "H -0.59 0.49 10.92", "H -2.76 1.13 11.68", "H -1.81 0.36 13.00", "H -3.95 -1.01 11.21", "H -3.04 -1.82 12.50", "N -7.87 -0.07 11.34", "C -9.15 0.22 11.99", "C -9.02 0.26 13.52", "C -10.32 0.59 14.22", "F -11.28 -0.37 13.95", "F -10.84 1.79 13.77", "C -10.17 0.69 15.78", "F -9.48 -0.42 16.20", "F -9.40 1.79 16.03", "C -11.50 0.78 16.59", "F -12.29 1.76 16.05", "F -12.15 -0.41 16.46", "C -11.31 1.08 18.12", "F -10.47 0.13 18.64", "F -10.73 2.30 18.25", "C -12.64 1.08 18.96", "F -13.33 -0.07 18.73", "F -13.39 2.14 18.53", "C -12.42 1.22 20.51", "F -11.62 2.30 20.75", "F -11.78 0.10 20.96", "C -13.74 1.38 21.34", "F -14.40 2.50 20.93", "F -14.53 0.29 21.13", "C -13.53 1.51 22.89", "F -12.81 2.61 23.19", "F -14.75 1.63 23.46", "F -12.92 0.43 23.40", "H -7.46 -0.96 11.65", "H -7.17 0.64 11.59", "H -9.87 -0.58 11.70", "H -9.54 1.16 11.59", "H -8.67 -0.71 13.91", "H -8.28 1.01 13.83", "N -6.72 3.69 10.98", "C -7.58 3.52 12.17", "C -9.02 4.02 11.99", "C -9.21 5.51 12.23", "F -9.80 6.13 11.12", "F -8.03 6.19 12.44", "C -10.18 5.90 13.38", "F -10.44 7.24 13.29", "F -11.36 5.21 13.15", "C -9.74 5.63 14.86", "F -9.16 4.39 14.94", "F -8.81 6.56 15.20", "C -10.98 5.67 15.84", "F -11.82 6.68 15.44", "F -11.63 4.48 15.72", "C -10.63 5.91 17.35", "F -10.00 7.12 17.46", "F -9.77 4.92 17.74", "C -11.88 5.93 18.30", "F -12.57 4.76 18.15", "F -12.68 6.97 17.93", "C -11.54 6.09 19.82", "F -10.84 4.99 20.23", "F -10.79 7.21 20.01", "C -12.79 6.22 20.76", "F -13.61 5.15 20.62", "F -12.35 6.27 22.04", "F -13.49 7.35 20.49", "H -5.89 3.11 11.10", "H -6.38 4.66 10.86", "H -7.13 3.98 13.06", "H -7.64 2.45 12.37", "H -9.42 3.77 11.00", "H -9.66 3.48 12.71"]}, "run_times": ["rev-vdW-DF2 relaxation of a molecule in VASP, with the learned potential PET-MAD-S choosing the steps, 2 runs (34 atoms): 573 to 950 s each on 32 vCPUs (AMD EPYC, Intel Xeon).", "single points of a molecule in VASP, in rev-vdW-DF2, optB88-vdW, BEEF-vdW (34 atoms): 1,063 s on 32 vCPUs (AMD EPYC).", "single points of a molecule in VASP, in r²SCAN+rVV10 (34 atoms): 461 s on 32 vCPUs (AMD EPYC).", "search over packings with the learned potential PET-MAD-S and D3, 6 runs (102 to 174 atoms): 469 to 1,446 s each on 32 vCPUs (AMD EPYC, Intel Xeon).", "rev-vdW-DF2 relaxation in VASP, with the learned potential PET-MAD-S choosing the steps, 9 runs (70 to 174 atoms): 657 to 16,757 s each on 32 vCPUs (AMD EPYC).", "single points in VASP, in rev-vdW-DF2, optB88-vdW, BEEF-vdW, 3 runs (70 to 174 atoms): 514 to 2,395 s each on 32 vCPUs (AMD EPYC, Intel Xeon).", "single points in VASP, in r²SCAN+rVV10, 4 runs (36 to 174 atoms): 738 to 4,212 s each on 32 vCPUs (AMD EPYC).", "single points in VASP, in rev-vdW-DF2, with spin, 2 runs (70 to 174 atoms): 761 to 2,780 s each on 32 vCPUs (AMD EPYC).", "search over packings with the learned potential PET-MAD-S and D3, 6 runs (46 to 70 atoms): 215 to 530 s each on 16 vCPUs (AMD EPYC, Intel Xeon).", "rev-vdW-DF2 relaxation in VASP, with the learned potential PET-MAD-S choosing the steps, 2 runs (36 atoms): 504 to 1,187 s each on 16 vCPUs (AMD EPYC, Intel Xeon).", "single points in VASP, in rev-vdW-DF2, optB88-vdW, BEEF-vdW (36 atoms): 1,134 s on 16 vCPUs (AMD EPYC)."]}